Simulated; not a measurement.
{"property": "binding of a point defect to a dislocation", "host": "Ta", "host_structure": "bcc", "dislocation": "1/2⟨111⟩ edge dislocation", "burgers_vector": "1/2⟨111⟩, 2.84 Å long", "line": "⟨112⟩", "glide_plane": "{110}", "defect": "Ir in place of Ta", "series": ["Substitutes for Ta, and its vacancy, at the 1/2⟨111⟩ edge dislocation in Ta, by defect", "Ir in place of Ta at the dislocations of Ta, by dislocation", "Substitutional Ir at the 1/2⟨111⟩ edge dislocation in bcc elements, by host"], "definition": "The defect's energy in the perfect crystal less that at its best place found at the core, each over the same cell without it, so that a positive value means attraction. The defect is defined by the atoms added and removed, and may take any shape.", "cell": "A periodic cell of 414 atoms, 8.0 Å long along the line, has two straight dislocations of opposite sign. Each lies 20 Å from the nearest other, and the cell was strained to cancel its mean normal stresses across the line, which leaves shear stresses of up to 0.3 GPa. One dislocation takes the defect.", "method": "Plane-wave PAW DFT in our DFT code, at 0 K, with no vibrations or spin–orbit coupling. Every run has a cutoff of 330 eV (the middle of its fade, and below the program's default for many elements), with our DFT code's larger frozen core for Ta, and Gaussian smearing of 0.25 eV. PBEsol relaxed the structures, at its own lattice. The values in r²SCAN and RPBE are single points on those, scaled to each one's own volume. Each supercell's energy follows our DFT code's search for lower electronic states, magnetic ones included. The reference is a perfect supercell of 216 atoms with the same length along the line. Forces are under 0.02 eV/Å, with the atoms over 11 Å across the line from the defect held, on a 1×1×2 k-mesh that is shifted by a quarter step. Half-shifted meshes of 2×2×8 and 3×3×8 in the two cells, run from the same moments with no new search, change PBEsol's binding by -0.01 eV, which is added to each method's value. They also decide between places within 0.08 eV.", "search": "At the core the learned potential PET-MAD made 47 relaxations, from unlike sites and from random leaps. DFT relaxed 5 structures: the lowest of those and some sites picked for their strain or bonding. The perfect crystal was searched likewise, with 1 in DFT.", "known_errors": "This kind of calculation narrowly missed its check against measurements. r²SCAN gave 9 of 13 bindings within a factor of 1.5 (median error 18%), while H in Al, N in Fe, O in Ta and Ag in Al were 36 to 70% too weak. Differences between like cases had 13 of 16 signs right, but a median error of 53%, where 50% was allowed. That covers only the hosts Al, Fe, Ni, Cu, Ag, Ta and W. In a test with embedded-atom potentials, this cell bound a vacancy 8% more strongly in W and 2% more strongly in Fe than a cell over twice as wide. In 5 DFT repeats, a line at least half as long again changed the binding by 0.015 eV (3%) on average. In 11 random cases, a search twice as wide and from another seed changed none by over 0.03 eV (3%). On nine bindings in Al, Cu, Mo and W, eight of them in smaller cells, r²SCAN in VASP differed by 0.012 eV (2%) on average, and by at most 0.035 eV (9%). On 27 in Al, Nb and Ta it differed by 0.029 eV (4%) on average, and most for Fe, whose moments differed too: by 0.12 eV (14%) in Ta, and by 0.23 eV in Nb, where our DFT code found no binding. In 58 tests of r²SCAN, PBEsol and RPBE on small cells, these settings gave forces within 0.5% of those at 600 eV with the default cores.", "binding_energy_eV": {"PBEsol": 0.17, "r²SCAN": 0.21, "RPBE": 0.23}, "agreement": "All find attraction. They span 0.06 eV, or 30% of their mean size.", "by_place": {"about": "PBEsol's binding at each unlike place that it relaxed, on the relaxations' mesh, plus the finer meshes' change of the best place's binding. So the other rows can be 0.1 eV off.", "columns": ["x from the core's middle (Å)", "y", "the clean site's volume (% over the crystal's)", "nearest atoms", "binding (eV)"], "rows": [[-0.9, -0.8, -3.2, "11 Ta at 2.53–3.15 Å", 0.17], [-1.8, -0.8, -3.3, "10 Ta at 2.53–3.13 Å", 0.16], [0.0, -3.1, -3.8, "12 Ta at 2.67–3.22 Å", 0.05], [-14.5, 0.0, -0.3, "14 Ta at 2.79–3.30 Å", 0.02, "between the dislocations"], [0.5, 1.9, 11.5, "10 Ta at 2.65–3.27 Å", -0.74]]}, "structures_in_PBEsol": {"about": "Of the main states. Atoms are given in Å from the guest, with z along the line, and at the core y normal to {110}. The crystal's nearest neighbours are 2.84 Å apart. A Löwdin charge depends on its basis, and suits only a comparison of the two places.", "clean_core": {"atoms_unlike_the_crystal's_by_common_neighbour_analysis_in_8.04_ang_of_line": {"other": 13}}, "at_the_core": {"ang_from_the_core's_middle": 1.2, "side": "the extra half-plane's (compressed)", "clean_site's_Voronoi_volume_percent_over_the_crystal's": -3.2, "nearest_atoms": "11 Ta at 2.53–3.15 Å", "ang_off_its_site": 0.17, "host_atoms_that_moved_over_0.3_bonds": 0, "Lowdin_charge_e": 0.34, "moment_added_to_the_cell_muB": 0.0, "atoms": ["Ir 0.00 0.00 0.00", "Ta 2.51 0.22 0.18", "Ta -2.53 0.33 -0.04", "Ta 0.86 -2.23 -1.28", "Ta -0.92 -2.19 1.36", "Ta 0.23 2.51 1.33", "Ta -0.84 0.13 -2.72", "Ta 0.86 0.11 2.73", "Ta -0.71 2.55 -1.33", "Ta 1.72 0.18 -2.54", "Ta -1.71 0.25 2.59", "Ta -1.85 -2.18 -1.31", "Ta 1.79 -2.24 1.41", "Ta 2.59 2.64 -1.27", "Ta -2.87 2.73 1.38"]}, "in_the_perfect_crystal": {"nearest_atoms": "14 Ta at 2.80–3.29 Å", "ang_off_its_site": 0.0, "host_atoms_that_moved_over_0.3_bonds": 0, "Lowdin_charge_e": 0.33, "moment_added_to_the_cell_muB": 0.0, "atoms": ["Ir 0.00 0.00 0.00", "Ta 0.93 -2.29 -1.32", "Ta -2.80 0.00 0.00", "Ta -0.93 2.29 1.32", "Ta 2.80 0.00 0.00", "Ta -0.93 -2.29 1.33", "Ta 0.93 2.29 -1.33", "Ta -0.94 0.00 -2.65", "Ta 0.94 0.00 2.66", "Ta -1.90 -2.32 -1.34", "Ta 1.90 2.32 1.34", "Ta -1.90 2.33 -1.35", "Ta 1.90 -2.33 1.35", "Ta -1.89 0.00 2.70", "Ta 1.89 0.00 -2.70"]}}, "run_times": ["PBEsol relaxation of the host alone in the dipole's cell, with a search for lower electronic states, in our DFT code (414 atoms): 88 s on one H200.", "a search of a defect's sites and shapes, with the learned potential PET-MAD, 2 runs (216 to 414 atoms): 97 to 162 s each on 16 vCPUs (AMD EPYC).", "PBEsol relaxation of the defect in the dipole's cell, with a search for lower electronic states, in our DFT code, 5 runs (414 atoms): 84 to 89 s each on one H100.", "PBEsol single point of the host alone in the dipole's cell, on a finer mesh, in our DFT code (414 atoms): 34 s on one H100.", "PBEsol single point of the defect in the dipole's cell, on a finer mesh, in our DFT code, 2 runs (414 atoms): 31 s each on one H100.", "r²SCAN single point of the defect in the dipole's cell, with a search for lower electronic states, in our DFT code (414 atoms): 126 s on one H100.", "r²SCAN single point of the host alone in the dipole's cell, with a search for lower electronic states, in our DFT code (414 atoms): 118 s on one H100.", "RPBE single point of the defect in the dipole's cell, with a search for lower electronic states, in our DFT code (414 atoms): 69 s on one H100.", "RPBE single point of the host alone in the dipole's cell, with a search for lower electronic states, in our DFT code (414 atoms): 64 s on one H200.", "PBEsol relaxation of the host alone in the perfect supercell, with a search for lower electronic states, in our DFT code (216 atoms): 687 s on 16 vCPUs (AMD EPYC).", "PBEsol relaxation of the defect in the perfect supercell, with a search for lower electronic states, in our DFT code (216 atoms): 28 s on one H100.", "PBEsol single point of the host alone in the perfect supercell, on a finer mesh, in our DFT code (216 atoms): 20 s on one H200.", "PBEsol single point of the defect in the perfect supercell, on a finer mesh, in our DFT code (216 atoms): 20 s on one H100.", "r²SCAN single point of the defect in the perfect supercell, with a search for lower electronic states, in our DFT code (216 atoms): 48 s on one H100.", "r²SCAN single point of the host alone in the perfect supercell, with a search for lower electronic states, in our DFT code (216 atoms): 1,145 s on 16 vCPUs (AMD EPYC).", "RPBE single point of the defect in the perfect supercell, with a search for lower electronic states, in our DFT code (216 atoms): 25 s on one H100.", "RPBE single point of the host alone in the perfect supercell, with a search for lower electronic states, in our DFT code (216 atoms): 814 s on 16 vCPUs (AMD EPYC)."]}